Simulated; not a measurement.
{"property": "ideal shear strength", "host": "Ti2N", "host_structure": "anti-rutile-type", "load": "shear on (0 0 1) along [0 1 0]", "series": ["Ideal strengths of anti-rutile-type Ti2N", "The ideal strength of anti-rutile-type crystals in shear on (0 0 1) along [0 1 0]"], "definition": "The crystal's (0 0 1) planes, whose normal is z, are sheared evenly towards [0 1 0], which is x, with its atoms and the other five stresses relaxed. The ideal strength is the first peak of the true stress against the engineering strain, along a path that keeps the cell's periodicity and the symmetry that the load leaves. It is an upper bound for a crystal with no defects, and real ones usually fail far below it.", "method": "r²SCAN, PBEsol and RPBE each relaxed the crystal and followed its own path, in VASP 6.6.1 (a patched build), in a cell of 6 atoms with 1,372 k-points and Methfessel–Paxton smearing of 0.2 eV. All values are from plane waves to 600 eV and the PAW datasets Ti_sv_GW and N_GW_new. Stresses were corrected for the basis's Pulay stress. An optimiser of ours relaxed whatever the load's symmetry leaves free, until what was left should change the stress by about 1% or 0.02 GPa, though a point, even the peak, can be some 6% high where the crystal is about to give way. The highest point was then nudged, within that symmetry, and relaxed again more tightly. A fall of under 2% or 0.12 GPa isn't counted as a peak. The peak is the highest calculated point, so its strain can be off by half a step, and its stress can be about 2% low. The runs had no spin, and at the highest stress a start from parallel moments found no lower state. r²SCAN's path was tested near its highest stress, and further back if it was unstable there. The test took the phonons by finite displacements (Phonopy), at the 4 wavevectors of a supercell of 24 atoms with 160 k-points, and long waves in every direction from the elastic constants under that stress. It misses instabilities at other wavevectors, and any that has healed by that strain. Wavevectors are in the conventional cell's reciprocal vectors. A long wave's stiffness isn't given where a phonon at Γ is imaginary. There is no spin–orbit coupling, zero-point motion or temperature.", "known_errors": "On the cases calculated so far, the main method missed its check against published measurements, most of them taken from abstracts or at second hand: a crystal's lowest limit in shear differed from the stress at an indenter's first pop-in by 38% (1.9 GPa) at the median of 22 crystals, and was the higher in 12, and the order was right in 83% of the pairs whose measurements differ by over 30%. In a sample of cases, a finer k-mesh with less smearing moved most peaks by under 1%, but several metals' by up to 7%. Where a curve pauses, the mesh can also decide whether that pause counts as the first peak, and so change the value severalfold. Single points in a second code, our DFT code, on the same structures gave most peak stresses within 2%, and all over 1 GPa within 6%. A metal's first slope is less certain than its peak. ", "doubts": ["Some of these results are doubtful; see the notes after them."], "peak_stress_GPa": {"r2SCAN": 32.6, "PBEsol": 29.8, "RPBE": 27.9}, "agreement": "The methods span 4.7 GPa, or 16% of their mean size.", "strain_at_the_peak_percent": {"r2SCAN": 35.0, "PBEsol": 30.9, "RPBE": 35.0}, "how_the_path_ends": {"r2SCAN, PBEsol and RPBE": "The stress passes through a smooth peak."}, "earlier_instability": "In r²SCAN the path becomes unstable at about 30.4% strain and 30.5 GPa, which is 93% of its highest stress, by a long elastic wave that runs along about (-0.4, 0, 0.9) in x, y and z and moves the atoms along (0, -1, 0). Beyond that the crystal would leave this path. It may fail there, or turn into a less symmetric form that carries more, which wasn't followed.", "peak_stress_over_modulus_under_this_load_r2SCAN": 0.213, "unstrained_crystal": {"space_group": "P4_2/mnm (136)", "conventional_cell_to_which_the_indices_refer": {"r2SCAN": {"a_ang": 4.935, "c_ang": 3.022}, "PBEsol": {"a_ang": 4.903, "c_ang": 3.003}, "RPBE": {"a_ang": 4.985, "c_ang": 3.052}}, "modulus_under_this_load_from_the_elastic_constants_r2SCAN_GPa": 153, "the_same_from_a_parabola_through_the_path's_first_three_points_r2SCAN_GPa": 154, "structure_r2SCAN": {"cell_ang": [[0.0, -4.935, 0.0], [4.935, 0.0, 0.0], [0.0, 0.0, 3.022]], "atoms_ang": ["Ti 1.465 -1.465 0.000", "Ti 3.469 -3.469 0.000", "Ti 3.933 -1.002 1.511", "Ti 1.002 -3.933 1.511", "N 0.000 0.000 0.000", "N 2.467 -2.467 1.511"]}}, "path_r2SCAN": {"columns": ["strain_percent", "stress_GPa", "energy_meV_per_atom", "volume_change_percent", "strain_along_z_percent", "the_Ti–N_bond_that_stretches_most_ang"], "rows": ["0.0 | 0.0 | 0.0 | 0.0 | 0.0 | 2.072", "1.4 | 2.15 | 1.1 | 0.0 | 0.0 | 2.08", "3.5 | 5.35 | 7.2 | 0.1 | 0.0 | 2.093", "7.0 | 10.5 | 28.6 | 0.2 | 0.1 | 2.118", "10.5 | 15.4 | 63.9 | 0.4 | 0.3 | 2.145", "14.0 | 19.8 | 112.2 | 0.6 | 0.5 | 2.174", "17.5 | 23.4 | 172.0 | 0.8 | 0.5 | 2.206", "21.0 | 25.6 | 240.2 | 0.9 | 0.2 | 2.239", "22.8 | 26.1 | 275.4 | 0.8 | -0.2 | 2.25", "24.5 | 26.6 | 311.0 | 0.7 | -0.7 | 2.263", "28.0 | 28.9 | 385.6 | 0.9 | -1.2 | 2.284", "31.5 | 31.2 | 467.1 | 1.3 | -1.2 | 2.316", "35.0 | 32.6 | 547.7 | 2.6 | 0.0 | 2.4", "38.5 | 32.4 | 626.2 | 4.6 | 1.8 | 2.497", "42.0 | 30.8 | 697.2 | 6.8 | 3.3 | 2.598"]}, "tests_of_stability_r2SCAN": {"columns": ["strain_percent", "lowest_phonon", "stiffness_of_the_softest_long_wave_GPa"], "rows": ["22.8 | 2.75 THz at q = (0, 0, 0.5) | 11.2", "28.0 | 2.30 THz at q = (0, 0, 0.5) | 26.5", "31.5 | 2.01 THz at q = (0, 0, 0.5) | -12.4", "35.0 | 1.63i THz at Γ | –"]}, "path_PBEsol_strain_percent_and_stress_GPa": "0.0 0.0; 1.4 2.1; 3.5 5.22; 7.0 10.3; 10.5 15.1; 14.0 19.4; 17.5 22.9; 19.2 23.8; 21.0 23.3; 22.8 23.7; 24.5 24.8; 28.0 27.8; 29.8 29.2; 30.9 29.8; 31.5 29.7; 32.4 28.6; 33.2 27.8; 35.0 27.0", "path_RPBE_strain_percent_and_stress_GPa": "0.0 0.0; 1.4 1.91; 3.5 4.74; 7.0 9.36; 10.5 13.7; 14.0 17.5; 17.5 20.7; 19.2 21.6; 20.1 21.9; 21.0 21.9; 22.8 22.1; 24.5 22.9; 28.0 25.1; 31.5 27.3; 33.2 27.8; 35.0 27.9; 38.5 27.3", "at_the_highest_stress_r2SCAN": {"space_group": "P2_1/c (14)", "stresses_xx_yy_zz_yz_xz_xy_GPa_tension_positive": [-0.01, -0.02, -0.02, 0.0, 32.6, 0.0], "bonds_in_the_cell_with_their_lengths_unstrained_and_here_ang": ["4 Ti–N: 2.07 to 2.40", "4 Ti–N: 2.07 to 2.14", "4 Ti–N: 2.07 to 1.94"], "structure": {"cell_ang": [[0.0, -5.132, 0.0], [4.869, 0.0, 0.0], [1.058, 0.0, 3.023]], "atoms_ang": ["Ti 1.181 -1.780 0.109", "Ti 3.687 -3.351 -0.109", "Ti 4.144 -0.785 1.621", "Ti 1.782 -4.346 1.402", "N 0.000 0.000 0.000", "N 2.963 -2.566 1.511"]}}, "notes_on_the_results": {"doubts": ["In PBEsol the structure changes abruptly, or the stress dips, just past 19.2% strain and 23.8 GPa, so its highest stress may be another form's.", "In RPBE the structure changes abruptly, or the stress dips, just past 20.1% strain and 21.9 GPa, so its highest stress may be another form's."]}, "run_times": ["r²SCAN relaxation of the crystal, in VASP (6 atoms): 435 s on 32 vCPUs (AMD EPYC).", "r²SCAN relaxations along the path, in VASP, 4 runs (6 atoms): 984 to 1,557 s each on 32 vCPUs (AMD EPYC).", "r²SCAN single point at the peak, and a trial of moments, in VASP (6 atoms): 422 s on 32 vCPUs (AMD EPYC).", "r²SCAN phonons and stiffness of the unstrained crystal, in VASP (24 atoms): 3,327 s on 32 vCPUs (AMD EPYC).", "r²SCAN phonons and stiffness of the strained crystal, in VASP, 4 runs (24 atoms): 8,182 to 12,602 s each on 32 vCPUs (AMD EPYC, Intel Xeon).", "PBEsol relaxation of the crystal, in VASP (6 atoms): 79 s on 32 vCPUs (Intel Xeon).", "PBEsol relaxations along the path, in VASP, 3 runs (6 atoms): 535 to 1,433 s each on 32 vCPUs (AMD EPYC, Intel Xeon).", "RPBE relaxation of the crystal, in VASP (6 atoms): 100 s on 32 vCPUs (AMD EPYC).", "RPBE relaxations along the path, in VASP, 3 runs (6 atoms): 649 to 1,299 s each on 32 vCPUs (AMD EPYC, Intel Xeon)."]}